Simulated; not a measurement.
{"material": "C2/m BiS₂(10-1) on I-42d MgSiAs₂(001)", "family": "junctions of semiconductors and insulators", "design": {"substrate": "MgSiAs2", "film": "BiS2", "fit": 1}, "method": "One abrupt interface between two stoichiometric slabs in vacuum, at 0 K, with the film strained to the substrate. Indices are on the axes of each space group's standard setting. Each crystal was relaxed beforehand in r²SCAN+rVV10 in VASP. The learned potential PET-MAD ranked its faces and endings, and with D3 chose the arrangement, and but for magnetic metals and some other magnets set the film's thinning and inner displacements and each slab's far face, which DFT holds as they are. r²SCAN+rVV10 in our DFT code (PAW, 480 eV, dipole correction) relaxed up to 6 Å on each side of the interface, and the same atoms of each slab alone, for up to three pairs of endings. The values are those of the pair with the highest work of separation less the cost of its two cuts, which is the potential's less what the bare slabs gain in DFT. That pair's bare film is then compared, by its shape, with a table, made once beforehand, of the substrates that this library's calculations relaxed for the same cut of its face. Here the most like of them lies clearly above the lowest in a cell that tiles this one, of those with no more paired anions. So the film is also started from that lowest slab, strained to fit, and relaxed and run in the same way as the search's. It ends 0.16 J/m² lower, so the work of separation, the film's bare levels and the dipole are that film's. The field that carries the film's band edges to the interface in the joined cell is still fitted with the search's own film. Band edges are those of the unstrained bulk crystals in HSE06, plus any spin–orbit shift, lined up by the atoms' potentials in each slab's middle, and followed to the interface along any field there. The spin–orbit shifts of BiS₂ are HSE06's own, on that build. They're how far the whole zone's edges move, against the mean potential, when the coupling is turned on. The spin–orbit shifts of MgSiAs₂ are from r²SCAN in VASP.", "check_against_measurements": {"summary": "The valence offsets were compared with published measurements on 103 pairs, whatever face was measured, and the conduction offsets on 40, many of them derived from measured gaps. They were 0.91 and 0.93 eV off (root mean square). Half of the valence offsets were within 0.38 eV, but 19 missed by over 1 eV, and the worst by 3.9 eV. Sorted afterwards, those with a face that is said to be made neutral by a partly filled plane, or with a warning of a field, did no better than predicting no change, and those with a gap of over 6 eV were about 1.2 eV off. The work and the dipole are unchecked. About a fifth of the library was added after this comparison: most of its magnets, ordered alloys and semimetals, every crystal of over 24 atoms, and those with Pr, Nd or a noble gas.", "properties": {"valence offset": {"bar": "missed, with a mean error in a change of 0.92 eV, against a bar of 0.35 and 1.76 for predicting no change", "least_change_taken_as_resolved": "0.95 eV"}, "conduction offset": {"bar": "missed, with a mean error in a change of 0.70 eV, against a bar of 0.35 and 1.42 for predicting no change", "least_change_taken_as_resolved": "0.95 eV"}}}, "known_limit": "Our DFT code often warns that a k-mesh, which is shifted off Γ, lacks the crystal's symmetry. For 107 bulk crystals with that warning, the HSE06 gaps were within 0.1 eV of VASP's. Its effect on the slabs is untested.", "warnings": ["Nothing tests how far the two crystals would react in time, or whether this interface could be grown. Other faces, endings or oxygen contents can give very different values."], "caution": "Some of these results are doubtful; see the notes after them.", "substrate": {"formula": "MgSiAs2", "space_group": "I-42d", "lattice_lengths_A": [5.901, 5.901, 10.67], "face": "(001)", "cells_in_the_ending": 1, "outer_planes_before_relaxing": "As, MgSi at 1.3 Å, As₂ at 2.7 Å (the cut goes through a plane of As₂, and leaves it partly filled, with As)", "on_the_relaxed_bare_face": "each element's outermost atom lies at a depth of 0.0 Å for As, 1.1 Å for Mg and 1.7 Å for Si", "hse06_gap_eV": 1.76, "r2scan_rvv10_gap_without_spin_orbit_coupling_eV": 1.47, "spin_orbit_coupling_included": true, "bare_ionisation_energy_eV": 5.49, "bare_electron_affinity_eV": 3.73}, "film": {"formula": "BiS2", "space_group": "C2/m", "lattice_lengths_A": [15.838, 4.023, 11.448], "face": "(10-1)", "cells_in_the_ending": 1, "outer_planes_before_relaxing": "Bi, S at 0.4 Å, S at 0.9 Å, BiS at 1.4 Å", "on_the_relaxed_bare_face": "each element's outermost atom lies at a depth of 0.0 Å for S and 0.7 Å for Bi", "note": "The lattice lengths are the unstrained crystal's, and the bare levels the strained film's.", "hse06_gap_eV": 1.23, "r2scan_rvv10_gap_without_spin_orbit_coupling_eV": 1.36, "spin_orbit_coupling_included": true, "bare_ionisation_energy_eV": 6.04, "bare_electron_affinity_eV": 4.82}, "fit": "2 cells of BiS₂(10-1) on 3 of MgSiAs₂(001), with [010] along [110], in 104.5 Å² and 204 atoms; the film is strained by +3.7% and −1.6% in the plane and −0.9% along its normal", "values": {"valence_offset_eV": -0.39, "conduction_offset_eV": -0.92, "work_of_separation_J_per_m2": null, "shortest_distance_across_A": 2.16, "interface_dipole_eV": 0.16, "alignment": "staggered (type II), with the lower conduction edge in BiS₂ and the higher valence edge in MgSiAs₂"}, "standard_errors": {}, "definitions": {"valence_offset_eV": "The film's valence edge less the substrate's.", "conduction_offset_eV": "The film's conduction edge less the substrate's.", "work_of_separation_J_per_m2": "The energy to part the interface into two relaxed slabs, with the film still strained.", "shortest_distance_across_A": "The shortest distance between an atom of the substrate and one of the film.", "interface_dipole_eV": "How far joining raises the film's levels against the substrate's, from where a common vacuum level puts them."}, "search": ["MgSiAs₂ ends, before relaxing and in one cell of its face, in As, MgSi at 1.3 Å, As₂ at 2.7 Å (the cut goes through a plane of As₂, and leaves it partly filled, with As)", "BiS₂ ends, before relaxing and in one cell of its face, in Bi, S at 0.4 Å, S at 0.9 Å, BiS at 1.4 Å"], "other_endings": [], "bonding": "shortest distance across 2.16 Å (S–Si, the film's atom first); contacts within 1.17 times their covalent radii and 0.7 Å of both atoms' shortest: S–Si 1.0 per nm² at 2.16 Å, S–As 1.9 per nm² at 2.24–2.29 Å, S–Mg 2.9 per nm² at 2.46–2.61 Å, Bi–As 2.9 per nm² at 2.76–2.86 Å, Bi–Si 1.0 per nm² at 2.82 Å", "structure": {"cell_A": [[5.901, 5.901, 0.0], [-11.802, 5.901, 0.0], [0.0, 0.0, 60.48]], "symbols": "As Mg Si As As Mg Si As As Mg Si As As Mg Si As As Mg Si As As Mg Si As As Mg Si As As Mg Si As As Mg Si As As Mg Si As As Mg Si As As Mg Si As As Mg Si As As Mg Si As As Mg Si As As Mg Si As As Mg Si As As Mg Si As As Mg Si As As Mg Si As As Mg Si As As Mg Si As As Mg Si As As Mg Si As As Mg Si As As Mg Si As As Mg Si As Bi S S Bi S S S S Bi S S Bi Bi S S Bi S S S S Bi S S Bi Bi S S Bi S S S S Bi S S Bi Bi S S Bi S S S S Bi S S Bi Bi S S Bi S S S S Bi S S Bi Bi S S Bi S S S S Bi S S Bi Bi S S Bi S S S S Bi S S Bi Bi S S Bi S S S S Bi S S Bi", "substrate_atoms": 108, "positions_from_the_learned_potential_A": [[-4.75, 9.58, 6.83], [-5.56, 5.65, 8.25], [-3.43, 9.2, 8.53], [-4.2, 7.34, 9.69], [-7.6, 4.5, 9.59], [-5.96, 8.84, 10.94], [-2.93, 5.9, 11.06], [-1.48, 7.18, 12.38], [-4.45, 10.51, 12.32], [-2.95, 8.85, 13.68], [-5.9, 5.9, 13.68], [-7.16, 4.43, 15.01], [-4.64, 7.38, 15.01], [-2.95, 5.9, 16.34], [-5.9, 8.85, 16.34], [-4.43, 10.11, 17.68], [-1.48, 7.59, 17.68], [-5.9, 5.9, 19.01], [-2.95, 8.85, 19.01], [-4.21, 7.38, 20.35], [-7.59, 4.43, 20.35], [-5.9, 8.85, 21.68], [-2.95, 5.9, 21.68], [-1.48, 7.16, 23.01], [-4.43, 10.54, 23.01], [-2.95, 8.85, 24.35], [-5.9, 5.9, 24.35], [-7.15, 4.4, 25.64], [-4.65, 7.39, 25.63], [-2.92, 5.9, 26.95], [-5.96, 8.88, 26.89], [-4.39, 10.06, 28.13], [-1.38, 7.49, 28.32], [-5.43, 6.52, 29.73], [-3.4, 8.29, 29.35], [-2.25, 9.77, 30.82], [1.15, 3.68, 6.83], [-5.56, 11.55, 8.25], [2.47, 3.3, 8.53], [-10.1, 7.34, 9.69], [4.2, 4.5, 9.59], [-0.06, 2.93, 10.94], [-8.83, 5.9, 11.06], [-7.38, 7.18, 12.38], [1.45, 4.61, 12.32], [2.95, 2.95, 13.68], [0.0, 0.0, 13.68], [-7.16, 10.33, 15.01], [1.26, 1.48, 15.01], [-8.85, 5.9, 16.34], [0.0, 2.95, 16.34], [1.48, 4.21, 17.68], [-7.38, 7.59, 17.68], [0.0, 0.0, 19.01], [2.95, 2.95, 19.01], [-10.11, 7.38, 20.35], [4.21, 4.43, 20.35], [0.0, 2.95, 21.68], [-8.85, 5.9, 21.68], [-7.38, 7.16, 23.01], [1.48, 4.64, 23.01], [2.95, 2.95, 24.35], [0.0, 0.0, 24.35], [-7.23, 10.37, 25.63], [1.25, 1.49, 25.69], [-8.82, 5.91, 26.93], [-0.01, 2.94, 27.09], [1.51, 4.13, 28.48], [-7.31, 7.53, 28.27], [-5.76, 11.42, 29.87], [-8.67, 8.78, 29.73], [3.79, 4.81, 30.89], [-4.75, 3.68, 6.83], [0.34, 5.65, 8.25], [-3.43, 3.3, 8.53], [1.7, 7.34, 9.69], [-1.7, 4.5, 9.59], [-0.06, 8.84, 10.94], [2.97, 5.9, 11.06], [-1.48, 1.27, 12.38], [-4.45, 4.61, 12.32], [-2.95, 2.95, 13.68], [0.0, 5.9, 13.68], [-1.26, 4.43, 15.01], [1.26, 7.38, 15.01], [2.95, 5.9, 16.34], [0.0, 8.85, 16.34], [-4.43, 4.21, 17.68], [-1.48, 1.69, 17.68], [0.0, 5.9, 19.01], [-2.95, 2.95, 19.01], [1.69, 7.38, 20.35], [-1.69, 4.43, 20.35], [0.0, 8.85, 21.68], [2.95, 5.9, 21.68], [-1.48, 1.26, 23.01], [-4.43, 4.64, 23.01], [-2.95, 2.95, 24.35], [0.0, 5.9, 24.35], [-1.24, 4.39, 25.67], [1.3, 7.36, 25.72], [2.98, 5.89, 27.13], [-5.89, 2.97, 27.01], [-4.47, 4.33, 28.33], [-1.37, 1.62, 28.52], [0.38, 6.12, 29.81], [-2.97, 3.02, 29.58], [-1.97, 4.89, 30.75], [4.65, 4.7, 53.59], [-4.71, 8.05, 53.65], [-0.03, 3.31, 53.03], [-5.43, 5.82, 52.35], [-2.41, 5.75, 52.4], [-8.45, 8.97, 51.85], [-7.26, 7.67, 50.82], [1.17, 8.1, 50.52], [-1.8, 2.29, 50.46], [-6.99, 4.48, 49.84], [0.83, 2.55, 49.41], [-5.78, 9.14, 48.86], [-4.68, 5.15, 48.31], [-2.4, 2.84, 47.91], [-6.43, 6.85, 47.4], [0.2, 3.19, 46.95], [3.14, 3.24, 46.83], [-3.16, 6.58, 46.34], [-1.92, 5.26, 45.37], [-8.21, 8.6, 44.88], [-8.24, 5.68, 44.75], [-1.6, 2.04, 44.31], [-5.63, 6.04, 43.79], [-3.34, 3.74, 43.39], [0.64, 2.77, 42.7], [-5.92, 9.31, 42.3], [-1.1, 4.47, 41.78], [-6.27, 6.71, 41.34], [-3.34, 6.77, 41.22], [-0.78, 1.25, 40.73], [-8.39, 8.78, 39.75], [-5.84, 3.27, 39.27], [-2.91, 3.31, 39.14], [-8.07, 5.57, 38.69], [2.65, 6.61, 38.18], [-6.87, 10.22, 37.78], [-5.94, 6.39, 37.04], [-3.61, 3.95, 36.67], [-7.66, 8.04, 36.11], [-0.98, 4.37, 35.78], [-1.04, 1.42, 35.44], [-4.39, 7.88, 35.0], [-6.06, 3.3, 34.25], [2.35, 4.57, 33.62], [-8.88, 7.41, 32.14], [-1.79, 3.89, 32.76], [-6.37, 6.81, 31.98], [-4.28, 4.76, 32.45], [1.7, 1.75, 53.59], [-7.66, 5.1, 53.65], [2.92, 6.26, 53.03], [-2.48, 8.77, 52.35], [-5.36, 2.8, 52.4], [-11.4, 6.02, 51.85], [-4.3, 10.62, 50.82], [-1.78, 5.15, 50.52], [1.15, 5.24, 50.46], [-4.04, 7.43, 49.84], [3.78, 5.5, 49.41], [-8.73, 6.18, 48.86], [-1.73, 8.1, 48.31], [0.55, 5.79, 47.91], [-3.48, 9.8, 47.4], [3.15, 6.14, 46.95], [0.19, 0.29, 46.83], [-6.11, 3.63, 46.34], [1.04, 8.21, 45.37], [-11.16, 5.65, 44.88], [-5.29, 8.63, 44.75], [1.35, 4.99, 44.31], [-2.68, 8.99, 43.79], [-0.39, 6.7, 43.39], [3.6, 5.72, 42.7], [-8.87, 6.36, 42.3], [1.85, 7.42, 41.78], [-3.32, 9.66, 41.34], [-6.29, 3.82, 41.22], [2.17, 4.2, 40.73], [-11.34, 5.83, 39.75], [-2.89, 6.22, 39.27], [0.04, 6.26, 39.14], [-5.12, 8.52, 38.69], [-0.3, 3.66, 38.18], [-9.82, 7.27, 37.78], [-2.95, 9.31, 37.01], [-0.65, 6.95, 36.72], [-4.68, 11.01, 36.16], [2.03, 7.21, 35.77], [1.84, 4.39, 35.65], [-7.35, 4.72, 35.01], [-3.08, 6.56, 34.15], [-0.61, 0.98, 33.46], [-6.84, 10.21, 33.35], [1.8, 7.81, 31.03], [-9.92, 5.01, 31.75], [-1.32, 7.72, 32.42]], "relaxed_positions_A": [[-4.75, 9.58, 6.83], [-5.56, 5.65, 8.25], [-3.43, 9.2, 8.53], [-4.2, 7.34, 9.69], [-7.6, 4.5, 9.59], [-5.96, 8.84, 10.94], [-2.93, 5.9, 11.06], [-1.48, 7.18, 12.38], [-4.45, 10.51, 12.32], [-2.95, 8.85, 13.68], [-5.9, 5.9, 13.68], [-7.16, 4.43, 15.01], [-4.64, 7.38, 15.01], [-2.95, 5.9, 16.34], [-5.9, 8.85, 16.34], [-4.43, 10.11, 17.68], [-1.48, 7.59, 17.68], [-5.9, 5.9, 19.01], [-2.95, 8.85, 19.01], [-4.21, 7.38, 20.35], [-7.59, 4.43, 20.35], [-5.9, 8.85, 21.68], [-2.95, 5.9, 21.68], [-1.48, 7.16, 23.01], [-4.43, 10.54, 23.01], [-2.95, 8.85, 24.35], [-5.9, 5.9, 24.35], [-7.16, 4.41, 25.65], [-4.65, 7.39, 25.65], [-2.91, 5.92, 26.96], [-5.97, 8.88, 26.92], [-4.39, 10.07, 28.15], [-1.37, 7.51, 28.36], [-5.44, 6.52, 29.73], [-3.41, 8.29, 29.37], [-2.32, 9.78, 30.86], [1.15, 3.68, 6.83], [-5.56, 11.55, 8.25], [2.47, 3.3, 8.53], [-10.1, 7.34, 9.69], [4.2, 4.5, 9.59], [-0.06, 2.93, 10.94], [-8.83, 5.9, 11.06], [-7.38, 7.18, 12.38], [1.45, 4.61, 12.32], [2.95, 2.95, 13.68], [0.0, 0.0, 13.68], [-7.16, 10.33, 15.01], [1.26, 1.48, 15.01], [-8.85, 5.9, 16.34], [0.0, 2.95, 16.34], [1.48, 4.21, 17.68], [-7.38, 7.59, 17.68], [0.0, 0.0, 19.01], [2.95, 2.95, 19.01], [-10.11, 7.38, 20.35], [4.21, 4.43, 20.35], [0.0, 2.95, 21.68], [-8.85, 5.9, 21.68], [-7.38, 7.16, 23.01], [1.48, 4.64, 23.01], [2.95, 2.95, 24.35], [0.0, 0.0, 24.35], [-7.23, 10.36, 25.64], [1.25, 1.49, 25.7], [-8.82, 5.91, 26.93], [-0.01, 2.94, 27.09], [1.5, 4.14, 28.51], [-7.34, 7.55, 28.29], [-5.76, 11.43, 29.88], [-8.67, 8.82, 29.77], [3.78, 4.86, 30.92], [-4.75, 3.68, 6.83], [0.34, 5.65, 8.25], [-3.43, 3.3, 8.53], [1.7, 7.34, 9.69], [-1.7, 4.5, 9.59], [-0.06, 8.84, 10.94], [2.97, 5.9, 11.06], [-1.48, 1.27, 12.38], [-4.45, 4.61, 12.32], [-2.95, 2.95, 13.68], [0.0, 5.9, 13.68], [-1.26, 4.43, 15.01], [1.26, 7.38, 15.01], [2.95, 5.9, 16.34], [0.0, 8.85, 16.34], [-4.43, 4.21, 17.68], [-1.48, 1.69, 17.68], [0.0, 5.9, 19.01], [-2.95, 2.95, 19.01], [1.69, 7.38, 20.35], [-1.69, 4.43, 20.35], [0.0, 8.85, 21.68], [2.95, 5.9, 21.68], [-1.48, 1.26, 23.01], [-4.43, 4.64, 23.01], [-2.95, 2.95, 24.35], [0.0, 5.9, 24.35], [-1.24, 4.39, 25.68], [1.3, 7.36, 25.73], [2.98, 5.87, 27.14], [-5.89, 2.98, 27.02], [-4.47, 4.33, 28.34], [-1.36, 1.61, 28.54], [0.41, 6.16, 29.81], [-2.98, 3.01, 29.59], [-1.92, 4.87, 30.75], [4.63, 4.7, 53.59], [-4.73, 8.05, 53.65], [-0.05, 3.31, 53.02], [-5.46, 5.82, 52.35], [-2.43, 5.76, 52.4], [-8.47, 8.97, 51.85], [-7.28, 7.67, 50.82], [1.14, 8.11, 50.52], [-1.82, 2.29, 50.46], [-7.01, 4.48, 49.84], [0.8, 2.56, 49.41], [-5.8, 9.14, 48.86], [-4.71, 5.15, 48.31], [-2.42, 2.84, 47.91], [-6.45, 6.85, 47.39], [0.18, 3.19, 46.95], [3.11, 3.25, 46.82], [-3.18, 6.58, 46.33], [-1.94, 5.26, 45.36], [-8.24, 8.6, 44.88], [-8.26, 5.69, 44.75], [-1.62, 2.05, 44.3], [-5.66, 6.04, 43.79], [-3.37, 3.75, 43.39], [0.62, 2.78, 42.7], [-5.94, 9.32, 42.3], [-1.13, 4.47, 41.78], [-6.3, 6.72, 41.34], [-3.36, 6.77, 41.21], [-0.81, 1.26, 40.72], [-8.41, 8.78, 39.75], [-5.86, 3.28, 39.26], [-2.93, 3.31, 39.13], [-8.1, 5.57, 38.69], [2.62, 6.62, 38.18], [-6.89, 10.22, 37.78], [-5.94, 6.38, 37.05], [-3.63, 3.95, 36.67], [-7.67, 8.04, 36.12], [-0.99, 4.38, 35.79], [-1.06, 1.38, 35.47], [-4.42, 7.9, 35.0], [-6.09, 3.31, 34.27], [2.32, 4.5, 33.62], [-8.82, 7.4, 32.2], [-1.71, 3.92, 32.77], [-6.3, 6.8, 32.01], [-4.21, 4.72, 32.46], [1.68, 1.75, 53.59], [-7.68, 5.1, 53.65], [2.9, 6.26, 53.02], [-2.51, 8.77, 52.35], [-5.38, 2.81, 52.4], [-11.42, 6.02, 51.85], [-4.33, 10.62, 50.82], [-1.81, 5.16, 50.52], [1.13, 5.24, 50.46], [-4.06, 7.43, 49.84], [3.75, 5.51, 49.41], [-8.75, 6.19, 48.86], [-1.76, 8.1, 48.31], [0.53, 5.79, 47.91], [-3.5, 9.8, 47.39], [3.13, 6.14, 46.95], [0.16, 0.29, 46.82], [-6.13, 3.63, 46.33], [1.01, 8.21, 45.36], [-11.19, 5.65, 44.88], [-5.31, 8.64, 44.75], [1.33, 5.0, 44.3], [-2.7, 8.99, 43.79], [-0.41, 6.7, 43.39], [3.57, 5.73, 42.7], [-8.9, 6.37, 42.3], [1.82, 7.42, 41.78], [-3.35, 9.67, 41.34], [-6.31, 3.82, 41.21], [2.15, 4.21, 40.72], [-11.36, 5.83, 39.75], [-2.91, 6.23, 39.26], [0.02, 6.26, 39.13], [-5.15, 8.52, 38.69], [-0.33, 3.67, 38.18], [-9.84, 7.27, 37.78], [-2.95, 9.31, 37.02], [-0.67, 6.94, 36.71], [-4.7, 11.01, 36.17], [2.03, 7.21, 35.75], [1.83, 4.4, 35.67], [-7.38, 4.74, 35.01], [-3.05, 6.6, 34.17], [-0.67, 0.97, 33.48], [-6.87, 10.18, 33.36], [1.82, 7.82, 31.09], [-9.97, 5.0, 31.81], [-1.33, 7.72, 32.43]], "largest_force_eV_per_A": 0.017}, "notes_on_the_results": {"warnings": ["MgSiAs₂'s bare levels, and so the dipole, are those of its partly filled plane, and may be far from a real surface's. So may the line-up, where the crystals hardly bond.", "The joined cell has rearranged, moving an atom of S in BiS₂ by 3.1 Å, and another search could end elsewhere.", "The crystals have begun to react or mix, and the values include that. These atoms have lost at least half of their shortest bonds to their own crystal, and are bonded to the other: 1 As of MgSiAs₂ (from Mg to S).", "Alone, the slab of MgSiAs₂ has rearranged, moving an atom of As by 2.1 Å. Its bare levels are that slab's, and the work is measured against it.", "Alone, the slab of BiS₂ has rearranged, moving an atom of Bi by 3.7 Å. Its bare levels are that slab's, and the work is measured against it.", "The joined cell is the search's own, and wasn't started again from the lower bare film, so it may not be the lowest. A lower one would have a higher work, and could have another line-up and dipole.", "The comparison with measurements had each search's own bare slabs and joined cell, so it doesn't test a work that is found this way.", "The comparison with measurements had no search of the whole zone, and took every spin–orbit shift from r²SCAN, so it doesn't test how the edges of BiS₂ are found here."], "why_null": "Values of work_of_separation_J_per_m2 that aren't known to be sound are left out."}, "run_times": ["structure search with the learned potential PET-MAD and D3 (204 atoms): 760 s on 16 vCPUs (AMD EPYC).", "r²SCAN+rVV10 potentials and edges of a bulk crystal in our DFT code, 2 runs (8 to 12 atoms): 11 to 14 s each on 16 vCPUs (Intel Xeon).", "HSE06 band edges of a bulk crystal in our DFT code, 2 runs (8 to 12 atoms): 14 to 16 s each on 16 vCPUs (AMD EPYC).", "r²SCAN+rVV10 relaxation of a slab in our DFT code, 3 runs (96 to 204 atoms): 94 to 538 s each on 16 vCPUs (AMD EPYC, Intel Xeon).", "r²SCAN+rVV10 single point of a slab in our DFT code, 3 runs (96 to 204 atoms): 130 to 350 s each on 16 vCPUs (AMD EPYC, Intel Xeon).", "r²SCAN+rVV10 relaxation of the film that starts from the table's slab in our DFT code (96 atoms): 263 s on 16 vCPUs (Intel Xeon).", "r²SCAN+rVV10 single point of the film that starts from the table's slab in our DFT code (96 atoms): 221 s on 16 vCPUs (Intel Xeon).", "HSE06 band edges of MgSiAs₂, at listed points and over the zone, in our DFT code (8 atoms): 13 s on 16 vCPUs (AMD EPYC).", "HSE06 band edges of BiS₂, at listed points and over the zone, in our DFT code (12 atoms): 21 s on 16 vCPUs (AMD EPYC).", "HSE06 band edges of BiS₂ over the zone, without and with spin–orbit coupling, each started from r²SCAN, in our DFT code (12 atoms): 259 s on 16 vCPUs (Intel Xeon)."]}